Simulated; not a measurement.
{"material": "Pm-3m NdZn(110) on P4/nmm SnO(001)", "family": "metals on semiconductors and insulators", "design": {"substrate": "SnO", "film": "NdZn", "fit": 1}, "method": "One abrupt interface between two stoichiometric slabs in vacuum, at 0 K, with the film strained to the substrate. Indices are on the axes of each space group's standard setting. Each crystal was relaxed beforehand in r²SCAN+rVV10 in VASP. The learned potential PET-MAD ranked its faces and endings, and with D3 chose the arrangement, and but for magnetic metals and some other magnets set the film's thinning and inner displacements and each slab's far face, which DFT holds as they are. r²SCAN+rVV10 in our DFT code (PAW, 480 eV, dipole correction) relaxed up to 6 Å on each side of the interface, and the same atoms of each slab alone, for up to three pairs of endings. The values are those of the pair with the highest work of separation less the cost of its two cuts, which is the potential's less what the bare slabs gain in DFT. Band edges are those of the unstrained bulk crystals in HSE06, plus any spin–orbit shift from r²SCAN in VASP, lined up by the atoms' potentials in each slab's middle, and followed to the interface along any field there.", "check_against_measurements": {"summary": "The barriers were compared with published measurements on 249 pairs, whatever face was measured and with a pair's two barriers related by its measured gap, and were 0.45 eV off for electrons and 0.53 for holes (root mean square), with the largest misses on wide gaps. Their differences between two substrates under one metal beat predicting none, though for electrons only narrowly without the gaps of over 5 eV, but those between two metals on one substrate didn't: they were 0.44 eV off against 0.38, though 70% of those measured at 0.2 eV or more had the right sign. The works were compared with those of 62 pairs, mostly from liquid drops on ceramics or glass and then raised by 28% (the median by which the solid metals' calculated surface energies exceed their liquids' measured surface tensions), and were 0.76 J/m² too high on average, most of all on nitrides, SiC and diamond, and their differences were worse than predicting none (1.04 against 0.54 J/m²). The dipole is unchecked. Where two metals' barriers were calculated to differ by 0.65 eV or more, the measured difference was typically a third of that, so a ranking of metals is the calculation's, and may not hold in real contacts. The 25 electron barriers that were calculated at 0.6 eV or less, with 1.5 eV or more for holes, were 0.5 eV too low on average. About a fifth of the library was added after this comparison: most of its magnets, ordered alloys and semimetals, every crystal of over 24 atoms, and those with Pr, Nd or a noble gas. Eleven electron barriers with those metals, seven of them Cr's, were then 0.77 eV off, or 0.43 without Cr on BN, which was 2.2 eV too low. Three more were stopped unfinished.", "properties": {"electron barrier": {"bar": "missed, with an error in a change of substrate of 0.63 eV, against a bar of 0.40 and 1.31 for predicting no change", "least_change_taken_as_resolved": "0.65 eV"}, "hole barrier": {"bar": "missed, with an error in a change of substrate of 0.80 eV, against a bar of 0.40 and 1.71 for predicting no change", "least_change_taken_as_resolved": "0.8 eV"}}, "failed": {"a barrier's change between two metals on one substrate": "an error of 0.44 eV, against a bar of 0.40 and 0.38 for predicting no change", "work of separation": "an error in a change of 1.04 J/m², against a bar of 0.45 and 0.54 for predicting no change"}}, "known_limit": "Against measurements of liquid metals on crystals with a gap, this method's works of separation did worse than predicting no change. They are those of ideal, clean faces, and can be many times the measured ones, above all on diamond, SiC and nitrides.", "warnings": ["The 4f electrons of Nd are held in the core, as for a trivalent atom, by pslibrary's PAW files with an added f projector that was set by agreement with VASP.", "Nothing tests how far the two crystals would react in time, or whether this interface could be grown. Other faces, endings or oxygen contents can give very different values."], "caution": "Some of these results are doubtful; see the notes after them.", "substrate": {"formula": "SnO", "space_group": "P4/nmm", "lattice_lengths_A": [3.797, 3.797, 4.771], "face": "(001)", "cells_in_the_ending": 1, "outer_planes_before_relaxing": "Sn, O₂ at 1.2 Å, Sn at 2.3 Å", "on_the_relaxed_bare_face": "each element's outermost atom lies at a depth of 0.0 Å for Sn and 1.2 Å for O", "hse06_gap_eV": 0.24, "r2scan_rvv10_gap_without_spin_orbit_coupling_eV": -0.01, "spin_orbit_coupling_included": true, "bare_ionisation_energy_eV": 4.38, "bare_electron_affinity_eV": 4.13}, "film": {"formula": "NdZn", "space_group": "Pm-3m", "lattice_lengths_A": [3.652, 3.652, 3.652], "face": "(110)", "cells_in_the_ending": 1, "outer_planes_before_relaxing": "NdZn, NdZn at 2.6 Å", "on_the_relaxed_bare_face": "each element's outermost atom lies at a depth of 0.0 Å for Zn and 0.0 Å for Nd", "note": "The lattice lengths are the unstrained crystal's, and the bare levels the strained film's.", "bare_work_function_eV": 3.42}, "fit": "3 cells of NdZn(110) on 4 of SnO(001), with [1-10] along [110], in 57.7 Å² and 110 atoms; the film is strained by +4.0% and −2.0% in the plane and −0.3% along its normal", "values": {"electron_barrier_eV": -0.26, "hole_barrier_eV": 0.5, "work_of_separation_J_per_m2": 0.92, "shortest_distance_across_A": 3.08, "interface_dipole_eV": -0.46}, "standard_errors": {"electron_barrier_eV": 0.26, "hole_barrier_eV": 0.26, "interface_dipole_eV": 0.26}, "definitions": {"electron_barrier_eV": "The substrate's conduction edge less the Fermi level.", "hole_barrier_eV": "The Fermi level less the substrate's valence edge.", "work_of_separation_J_per_m2": "The energy to part the interface into two relaxed slabs, with the film still strained.", "shortest_distance_across_A": "The shortest distance between an atom of the substrate and one of the film.", "interface_dipole_eV": "How far joining raises the film's levels against the substrate's, from where a common vacuum level puts them.", "standard_errors": "Rough allowances for tied endings, a field in a slab, charge in r²SCAN's bands or a semimetal's gap on the k-mesh. They aren't statistical, and leave out the method's own error."}, "search": ["the learned potential PET-MAD, with D3's dispersion, relaxed 32 placings, and has a work of separation of 0.85 J/m² for this one", "SnO ends, before relaxing and in one cell of its face, in Sn, O₂ at 1.2 Å, Sn at 2.3 Å", "NdZn ends, before relaxing and in one cell of its face, in NdZn, NdZn at 2.6 Å", "the potential has no spin, and was given La in place of Nd"], "other_endings": [], "bonding": "shortest distance across 3.08 Å (Zn–Sn, the film's atom first); contacts within 1.17 times their covalent radii and 0.7 Å of both atoms' shortest: Nd–Sn 8.7 per nm² at 3.12–3.52 Å", "structure": {"cell_A": [[3.797, 3.797, 0.0], [-7.594, 7.594, 0.0], [0.0, 0.0, 50.4]], "symbols": "Sn O O Sn Sn O O Sn Sn O O Sn Sn O O Sn Sn O O Sn Sn O O Sn Sn O O Sn Sn O O Sn Sn O O Sn Sn O O Sn Sn O O Sn Sn O O Sn Sn O O Sn Sn O O Sn Sn O O Sn Sn O O Sn Sn O O Sn Sn O O Sn Sn O O Sn Sn O O Sn Nd Zn Nd Zn Nd Zn Nd Zn Nd Zn Nd Zn Nd Zn Nd Zn Nd Zn Nd Zn Nd Zn Nd Zn Nd Zn Nd Zn Nd Zn", "substrate_atoms": 80, "positions_from_the_learned_potential_A": [[-3.8, 5.7, 7.58], [-0.01, 7.6, 8.74], [-1.9, 5.7, 8.74], [-1.9, 3.8, 9.89], [-3.8, 5.7, 12.48], [-3.8, 3.8, 13.63], [-1.9, 5.7, 13.63], [-1.9, 3.8, 14.79], [-3.8, 5.7, 17.25], [-3.8, 3.8, 18.41], [-1.9, 5.7, 18.41], [-1.9, 3.8, 19.56], [-3.8, 5.7, 22.02], [-3.8, 3.8, 23.18], [-1.9, 5.7, 23.18], [-1.9, 3.8, 24.33], [-3.78, 5.7, 26.84], [-3.77, 3.81, 28.1], [-1.88, 5.7, 27.97], [-1.91, 3.84, 29.21], [-3.8, 9.5, 7.58], [-3.8, 7.6, 8.74], [-1.9, 9.5, 8.74], [-1.9, 7.6, 9.89], [-3.8, 9.49, 12.48], [-3.8, 7.59, 13.63], [-5.7, 5.7, 13.63], [-1.9, 7.59, 14.79], [-3.8, 9.49, 17.25], [-3.8, 7.59, 18.41], [-5.7, 5.7, 18.41], [-1.9, 7.59, 19.56], [-3.8, 9.49, 22.02], [-3.8, 7.59, 23.18], [-5.7, 5.7, 23.18], [-1.9, 7.59, 24.33], [-3.81, 9.52, 26.9], [-3.79, 7.59, 27.97], [-5.68, 5.7, 28.1], [-1.89, 7.58, 29.12], [-0.0, 1.9, 7.58], [3.79, 3.8, 8.74], [1.89, 1.9, 8.74], [-5.7, 7.6, 9.89], [0.0, 1.9, 12.48], [0.0, 0.0, 13.63], [1.9, 1.9, 13.63], [-5.7, 7.59, 14.79], [0.0, 1.9, 17.25], [0.0, 0.0, 18.41], [1.9, 1.9, 18.41], [-5.7, 7.59, 19.56], [0.0, 1.9, 22.02], [0.0, 0.0, 23.18], [1.9, 1.9, 23.18], [-5.7, 7.59, 24.33], [-0.02, 1.86, 26.96], [-3.8, 11.37, 28.21], [-5.7, 9.47, 28.06], [-5.64, 7.56, 29.21], [-0.0, 5.7, 7.58], [-0.01, 3.8, 8.74], [1.89, 5.7, 8.74], [1.89, 3.8, 9.89], [-0.0, 5.7, 12.48], [0.0, 3.8, 13.63], [-1.9, 1.9, 13.63], [1.9, 3.8, 14.79], [-0.0, 5.7, 17.25], [0.0, 3.8, 18.41], [-1.9, 1.9, 18.41], [1.9, 3.8, 19.56], [-0.0, 5.7, 22.02], [0.0, 3.8, 23.18], [-1.9, 1.9, 23.18], [1.9, 3.8, 24.33], [0.04, 5.68, 26.9], [-0.01, 3.79, 28.04], [1.89, 5.68, 28.2], [1.87, 3.76, 29.23], [-0.22, 4.23, 42.82], [-3.38, 3.59, 42.69], [-2.11, 2.32, 40.08], [-1.47, 5.49, 40.26], [-0.22, 4.22, 37.48], [-3.38, 3.59, 37.48], [-2.1, 2.3, 34.88], [-1.44, 5.48, 34.72], [-0.17, 4.23, 32.07], [-3.31, 3.55, 32.35], [-2.75, 6.76, 42.82], [-5.91, 6.12, 42.69], [-4.64, 4.85, 40.08], [-4.0, 8.02, 40.26], [-2.75, 6.75, 37.48], [-5.92, 6.12, 37.48], [-4.62, 4.87, 34.84], [-4.02, 8.05, 34.72], [-2.72, 6.78, 32.15], [-5.95, 6.18, 32.34], [-5.28, 9.29, 42.82], [-0.85, 1.06, 42.69], [-7.17, 7.38, 40.08], [1.06, 2.96, 40.26], [-5.28, 9.28, 37.48], [-0.85, 1.05, 37.48], [-7.19, 7.39, 34.88], [1.05, 2.95, 34.7], [-5.27, 9.34, 32.07], [-0.79, 1.11, 32.32]], "relaxed_positions_A": [[-3.8, 5.7, 7.58], [-0.01, 7.6, 8.74], [-1.9, 5.7, 8.74], [-1.9, 3.8, 9.89], [-3.8, 5.7, 12.48], [-3.8, 3.8, 13.63], [-1.9, 5.7, 13.63], [-1.9, 3.8, 14.79], [-3.8, 5.7, 17.25], [-3.8, 3.8, 18.41], [-1.9, 5.7, 18.41], [-1.9, 3.8, 19.56], [-3.8, 5.7, 22.02], [-3.8, 3.8, 23.18], [-1.9, 5.7, 23.18], [-1.9, 3.8, 24.33], [-3.78, 5.71, 26.77], [-3.78, 3.82, 28.0], [-1.89, 5.7, 27.87], [-1.92, 3.81, 29.1], [-3.8, 9.5, 7.58], [-3.8, 7.6, 8.74], [-1.9, 9.5, 8.74], [-1.9, 7.6, 9.89], [-3.8, 9.49, 12.48], [-3.8, 7.59, 13.63], [-5.7, 5.7, 13.63], [-1.9, 7.59, 14.79], [-3.8, 9.49, 17.25], [-3.8, 7.59, 18.41], [-5.7, 5.7, 18.41], [-1.9, 7.59, 19.56], [-3.8, 9.49, 22.02], [-3.8, 7.59, 23.18], [-5.7, 5.7, 23.18], [-1.9, 7.59, 24.33], [-3.8, 9.5, 26.79], [-3.79, 7.6, 27.87], [-5.67, 5.71, 28.0], [-1.88, 7.62, 29.09], [-0.0, 1.9, 7.58], [3.79, 3.8, 8.74], [1.89, 1.9, 8.74], [-5.7, 7.6, 9.89], [0.0, 1.9, 12.48], [0.0, 0.0, 13.63], [1.9, 1.9, 13.63], [-5.7, 7.59, 14.79], [0.0, 1.9, 17.25], [0.0, 0.0, 18.41], [1.9, 1.9, 18.41], [-5.7, 7.59, 19.56], [0.0, 1.9, 22.02], [0.0, 0.0, 23.18], [1.9, 1.9, 23.18], [-5.7, 7.59, 24.33], [-0.02, 1.88, 26.82], [-3.82, 11.37, 28.02], [-5.7, 9.49, 27.9], [-5.68, 7.58, 29.1], [-0.0, 5.7, 7.58], [-0.01, 3.8, 8.74], [1.89, 5.7, 8.74], [1.89, 3.8, 9.89], [0.0, 5.7, 12.48], [0.0, 3.8, 13.63], [-1.9, 1.9, 13.63], [1.9, 3.8, 14.79], [0.0, 5.7, 17.25], [0.0, 3.8, 18.41], [-1.9, 1.9, 18.41], [1.9, 3.8, 19.56], [0.0, 5.7, 22.02], [0.0, 3.8, 23.18], [-1.9, 1.9, 23.18], [1.9, 3.8, 24.33], [0.01, 5.69, 26.79], [-0.0, 3.79, 27.9], [1.88, 5.67, 28.02], [1.88, 3.78, 29.1], [-0.28, 4.16, 42.28], [-3.44, 3.53, 42.14], [-2.17, 2.26, 39.54], [-1.53, 5.43, 39.71], [-0.28, 4.16, 36.93], [-3.44, 3.52, 36.93], [-2.18, 2.25, 34.37], [-1.48, 5.46, 34.41], [-0.29, 4.13, 31.85], [-3.48, 3.5, 31.82], [-2.81, 6.7, 42.28], [-5.97, 6.06, 42.14], [-4.7, 4.79, 39.54], [-4.07, 7.96, 39.71], [-2.81, 6.69, 36.93], [-5.98, 6.06, 36.93], [-4.66, 4.84, 34.36], [-4.04, 8.02, 34.41], [-2.79, 6.71, 31.93], [-6.0, 6.02, 31.82], [-5.34, 9.23, 42.28], [-0.91, 1.0, 42.14], [-7.23, 7.32, 39.54], [1.0, 2.9, 39.71], [-5.34, 9.22, 36.93], [-0.91, 0.99, 36.93], [-7.25, 7.32, 34.37], [0.95, 2.85, 34.4], [-5.37, 9.21, 31.85], [-0.88, 1.02, 31.81]], "largest_force_eV_per_A": 0.05}, "notes_on_the_results": {"warnings": ["r²SCAN all but closes SnO's gap, so its edges are less sure.", "The Fermi level has reached r²SCAN's own conduction band, whose carriers hold it back, so the barriers are less sure. The edges are read just behind the relaxed atoms.", "A negative barrier's size isn't reliable, since the edges were corrected after the charge had settled, and the k-mesh misses the band's extremum. It means that there is little or no barrier, and that the other is about the gap."]}, "run_times": ["structure search with the learned potential PET-MAD and D3 (110 atoms): 184 s on 16 vCPUs (AMD EPYC).", "r²SCAN+rVV10 potentials and edges of a bulk crystal in our DFT code (4 atoms): 7 s on 16 vCPUs (Intel Xeon).", "HSE06 band edges of a bulk crystal in our DFT code (4 atoms): 8 s on 16 vCPUs (AMD EPYC).", "r²SCAN+rVV10 relaxation of a slab in our DFT code, 3 runs (30 to 110 atoms): 102 to 896 s each on 16 vCPUs (AMD EPYC, Intel Xeon).", "r²SCAN+rVV10 single point of a slab in our DFT code, 3 runs (30 to 110 atoms): 31 to 357 s each on 16 vCPUs (AMD EPYC)."]}